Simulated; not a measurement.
{"material": "Im-3m Ra(110) on R-3 NiTiO₃(10-14)", "family": "metals on semiconductors and insulators", "design": {"substrate": "NiTiO3", "film": "Ra", "fit": 1}, "method": "Our DFT code. r²SCAN+rVV10 with PAW at 480 eV and a dipole correction, on two stoichiometric slabs that meet at one interface, in vacuum. A metal's slab is about 12 Å thick, and another's about 18 to 22 Å, or less in the densest crystals. The learned potential PET-MAD, with D3, thins the strained film, relaxes each slab's far face, and searches the placings of a few stored endings. It moves a magnetic metal, and some other magnets, only as a whole, and those thin as a usual metal does. For up to three pairs of endings, DFT then relaxes up to 6 Å on each side of the interface, with the rest of the film rigid, and the same atoms of each slab alone. The values are those of the pair with the highest work of separation less the cost of its two cuts, which is the potential's less what the bare slabs gain in DFT. Band edges are the unstrained bulk crystals' in HSE06, plus spin–orbit shifts from r²SCAN in VASP where an element is as heavy as Cu (in a magnet, only with Se, Br, Te or I). They are lined up by the atoms' potentials in each slab's middle, and followed to the interface along any field there. Where a metal's carriers enter r²SCAN's own bands, they are read just behind the relaxed atoms. The crystals were relaxed once beforehand in VASP's r²SCAN+rVV10, and PET-MAD ranked their faces.", "check_against_measurements": {"summary": "The barriers were compared with published measurements on 249 pairs, whatever face was measured and with a pair's two barriers related by its measured gap, and were 0.45 eV off for electrons and 0.53 for holes (root mean square), with the largest misses on wide gaps. Their differences between two substrates under one metal beat predicting none, though for electrons only narrowly without the gaps of over 5 eV, but those between two metals on one substrate didn't: they were 0.44 eV off against 0.38, though 70% of those measured at 0.2 eV or more had the right sign. The works were compared with those of 62 pairs, mostly from liquid drops on ceramics or glass and then raised by 28% (the median by which the solid metals' calculated surface energies exceed their liquids' measured surface tensions), and were 0.76 J/m² too high on average, most of all on nitrides, SiC and diamond, and their differences were worse than predicting none (1.04 against 0.54 J/m²). The dipole is unchecked. Where two metals' barriers were calculated to differ by 0.65 eV or more, the measured difference was typically a third of that, so a ranking of metals is the calculation's, and may not hold in real contacts. The 25 electron barriers that were calculated at 0.6 eV or less, with 1.5 eV or more for holes, were 0.5 eV too low on average. About a fifth of the library was added after this comparison: most of its magnets, ordered alloys and semimetals, every crystal of over 24 atoms, and those with Pr, Nd or a noble gas. Eleven electron barriers with those metals, seven of them Cr's, were then 0.77 eV off, or 0.43 without Cr on BN, which was 2.2 eV too low. Three more were stopped unfinished.", "properties": {"electron barrier": {"bar": "missed, with an error in a change of substrate of 0.63 eV, against a bar of 0.40 and 1.31 for predicting no change", "least_change_taken_as_resolved": "0.65 eV"}, "hole barrier": {"bar": "missed, with an error in a change of substrate of 0.80 eV, against a bar of 0.40 and 1.71 for predicting no change", "least_change_taken_as_resolved": "0.8 eV"}}, "failed": {"a barrier's change between two metals on one substrate": "an error of 0.44 eV, against a bar of 0.40 and 0.38 for predicting no change", "work of separation": "an error in a change of 1.04 J/m², against a bar of 0.45 and 0.54 for predicting no change"}}, "known_limit": "Against measurements of liquid metals on crystals with a gap, this method's works of separation did worse than predicting no change. They are those of ideal, clean faces, and can be many times the measured ones, above all on diamond, SiC and nitrides. Our DFT code often warns that a k-mesh, which is shifted off Γ, lacks the crystal's symmetry. For 107 bulk crystals with that warning, the HSE06 gaps were within 0.1 eV of VASP's. Its effect on the slabs is untested.", "no_result": "The electrons did not reach self-consistency.", "run_times": ["structure search with the learned potential PET-MAD and D3 (156 atoms): 314 s on 16 vCPUs (AMD EPYC).", "r²SCAN+rVV10 potentials and edges of a bulk crystal in our DFT code (20 atoms): 50 s on 16 vCPUs (Intel Xeon).", "HSE06 band edges of a bulk crystal in our DFT code (20 atoms): 26 s on 60 vCPUs (Intel Xeon).", "r²SCAN+rVV10 relaxation of a slab in our DFT code (156 atoms): 30,886 s on 60 vCPUs (AMD EPYC).", "r²SCAN+rVV10 relaxation of a slab in our DFT code, with no result: 11,831 s on 60 vCPUs (Intel Xeon).", "r²SCAN+rVV10 relaxation of a slab in our DFT code (16 atoms): 27 s on 16 vCPUs (AMD EPYC).", "r²SCAN+rVV10 single point of a slab in our DFT code (16 atoms): 85 s on 16 vCPUs (Intel Xeon).", "r²SCAN+rVV10 relaxation of a slab in our DFT code (140 atoms): 761 s on 16 vCPUs (AMD EPYC).", "r²SCAN+rVV10 single point of a slab in our DFT code (140 atoms): 250 s on 16 vCPUs (AMD EPYC).", "a step, with no result as it stopped with an error, 4 runs: 4 to 5 s each on 16 vCPUs (AMD EPYC)."]}